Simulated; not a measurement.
{"material": "P6₃/m Nb₃S₄(11-20) on I4/mcm CsN₃(100)", "family": "metals on semiconductors and insulators", "design": {"substrate": "CsN3", "film": "Nb3S4", "fit": 1}, "method": "One abrupt interface between two stoichiometric slabs in vacuum, at 0 K, with the film strained to the substrate. Indices are on the axes of each space group's standard setting. Each crystal was relaxed beforehand in r²SCAN+rVV10 in VASP. The learned potential PET-MAD ranked its faces and endings, and with D3 chose the arrangement, and but for magnetic metals and some other magnets set the film's thinning and inner displacements and each slab's far face, which DFT holds as they are. r²SCAN+rVV10 in our DFT code (PAW, 480 eV, dipole correction) relaxed up to 6 Å on each side of the interface, and the same atoms of each slab alone, for up to three pairs of endings. The values are those of the pair with the highest work of separation less the cost of its two cuts, which is the potential's less what the bare slabs gain in DFT. Band edges are those of the unstrained bulk crystals in HSE06, plus any spin–orbit shift from r²SCAN in VASP, lined up by the atoms' potentials in each slab's middle, and followed to the interface along any field there.", "check_against_measurements": {"summary": "The barriers were compared with published measurements on 249 pairs, whatever face was measured and with a pair's two barriers related by its measured gap, and were 0.45 eV off for electrons and 0.53 for holes (root mean square), with the largest misses on wide gaps. Their differences between two substrates under one metal beat predicting none, though for electrons only narrowly without the gaps of over 5 eV, but those between two metals on one substrate didn't: they were 0.44 eV off against 0.38, though 70% of those measured at 0.2 eV or more had the right sign. The works were compared with those of 62 pairs, mostly from liquid drops on ceramics or glass and then raised by 28% (the median by which the solid metals' calculated surface energies exceed their liquids' measured surface tensions), and were 0.76 J/m² too high on average, most of all on nitrides, SiC and diamond, and their differences were worse than predicting none (1.04 against 0.54 J/m²). The dipole is unchecked. Where two metals' barriers were calculated to differ by 0.65 eV or more, the measured difference was typically a third of that, so a ranking of metals is the calculation's, and may not hold in real contacts. The 25 electron barriers that were calculated at 0.6 eV or less, with 1.5 eV or more for holes, were 0.5 eV too low on average. About a fifth of the library was added after this comparison: most of its magnets, ordered alloys and semimetals, every crystal of over 24 atoms, and those with Pr, Nd or a noble gas. Eleven electron barriers with those metals, seven of them Cr's, were then 0.77 eV off, or 0.43 without Cr on BN, which was 2.2 eV too low. Three more were stopped unfinished.", "properties": {"electron barrier": {"bar": "missed, with an error in a change of substrate of 0.63 eV, against a bar of 0.40 and 1.31 for predicting no change", "least_change_taken_as_resolved": "0.65 eV"}, "hole barrier": {"bar": "missed, with an error in a change of substrate of 0.80 eV, against a bar of 0.40 and 1.71 for predicting no change", "least_change_taken_as_resolved": "0.8 eV"}}, "failed": {"a barrier's change between two metals on one substrate": "an error of 0.44 eV, against a bar of 0.40 and 0.38 for predicting no change", "work of separation": "an error in a change of 1.04 J/m², against a bar of 0.45 and 0.54 for predicting no change"}}, "known_limit": "Against measurements of liquid metals on crystals with a gap, this method's works of separation did worse than predicting no change. They are those of ideal, clean faces, and can be many times the measured ones, above all on diamond, SiC and nitrides. Our DFT code often warns that a k-mesh, which is shifted off Γ, lacks the crystal's symmetry. For 107 bulk crystals with that warning, the HSE06 gaps were within 0.1 eV of VASP's. Its effect on the slabs is untested.", "warnings": ["Nothing tests how far the two crystals would react in time, or whether this interface could be grown. Other faces, endings or oxygen contents can give very different values."], "caution": "Some of these results are doubtful; see the notes after them.", "substrate": {"formula": "CsN3", "space_group": "I4/mcm", "lattice_lengths_A": [6.496, 6.496, 7.977], "face": "(100)", "cells_in_the_ending": 1, "outer_planes_before_relaxing": "N₂, Cs₂N₂ at 0.8 Å, N₂ at 1.7 Å", "on_the_relaxed_bare_face": "each element's outermost atom lies at a depth of 0.0 Å for N and 0.7 Å for Cs", "hse06_gap_eV": 5.4, "r2scan_rvv10_gap_without_spin_orbit_coupling_eV": 4.51, "spin_orbit_coupling_included": true, "bare_ionisation_energy_eV": 5.91, "bare_electron_affinity_eV": 0.51}, "film": {"formula": "Nb3S4", "space_group": "P6_3/m", "lattice_lengths_A": [9.586, 9.586, 3.385], "face": "(11-20)", "cells_in_the_ending": 1, "outer_planes_before_relaxing": "S, Nb at 0.7 Å, NbS at 1.2 Å, NbS₂ at 1.9 Å (the cut goes through a plane of S₂, and leaves it partly filled, with S)", "on_the_relaxed_bare_face": "each element's outermost atom lies at a depth of 0.0 Å for S and 1.0 Å for Nb", "note": "The lattice lengths are the unstrained crystal's, and the bare levels the strained film's.", "bare_work_function_eV": 5.0}, "fit": "2 cells of Nb₃S₄(11-20) on 2 of CsN₃(100), with [0001] along [010], in 103.6 Å² and 180 atoms; the film is strained by −3.9% and −4.0% in the plane and +3.9% along its normal", "values": {"electron_barrier_eV": 3.36, "hole_barrier_eV": 2.04, "work_of_separation_J_per_m2": 0.42, "shortest_distance_across_A": 2.16, "interface_dipole_eV": 1.13}, "standard_errors": {}, "definitions": {"electron_barrier_eV": "The substrate's conduction edge less the Fermi level.", "hole_barrier_eV": "The Fermi level less the substrate's valence edge.", "work_of_separation_J_per_m2": "The energy to part the interface into two relaxed slabs, with the film still strained.", "shortest_distance_across_A": "The shortest distance between an atom of the substrate and one of the film.", "interface_dipole_eV": "How far joining raises the film's levels against the substrate's, from where a common vacuum level puts them."}, "search": ["the learned potential PET-MAD, with D3's dispersion, relaxed 32 placings, and has a work of separation of 0.43 J/m² for this one", "CsN₃ ends, before relaxing and in one cell of its face, in N₂, Cs₂N₂ at 0.8 Å, N₂ at 1.7 Å", "Nb₃S₄ ends, before relaxing and in one cell of its face, in S, Nb at 0.7 Å, NbS at 1.2 Å, NbS₂ at 1.9 Å (the cut goes through a plane of S₂, and leaves it partly filled, with S)"], "other_endings": [], "bonding": "shortest distance across 2.16 Å (Nb–N, the film's atom first); contacts within 1.17 times their covalent radii and 0.7 Å of both atoms' shortest: Nb–N 1.9 per nm² at 2.16–2.30 Å, S–Cs 9.6 per nm² at 3.45–3.90 Å, Nb–Cs 1.0 per nm² at 3.85 Å", "structure": {"cell_A": [[6.496, 0.0, 0.0], [0.0, 15.953, 0.0], [0.0, 0.0, 48.0]], "symbols": "N N Cs Cs N N N N N N Cs Cs N N N N N N Cs Cs N N N N N N Cs Cs N N N N N N Cs Cs N N N N N N Cs Cs N N N N N N Cs Cs N N N N N N Cs Cs N N N N N N Cs Cs N N N N N N Cs Cs N N N N N N Cs Cs N N N N N N Cs Cs N N N N S Nb S Nb S Nb S S Nb S Nb S Nb S S Nb S Nb S Nb S S Nb S Nb S Nb S S Nb S Nb S Nb S S Nb S Nb S Nb S S Nb S Nb S Nb S S Nb S Nb S Nb S S Nb S Nb S Nb S S Nb S Nb S Nb S S Nb S Nb S Nb S S Nb S Nb S Nb S", "substrate_atoms": 96, "positions_from_the_learned_potential_A": [[0.91, 15.91, 7.0], [5.59, 3.95, 7.03], [3.26, 5.97, 7.63], [3.24, 1.97, 7.63], [6.49, 15.93, 7.73], [0.01, 3.97, 7.74], [5.57, 0.0, 8.48], [0.95, 3.98, 8.47], [4.05, 3.97, 10.04], [2.45, 15.93, 10.04], [0.0, 1.99, 10.88], [6.49, 5.98, 10.88], [3.23, 3.98, 10.88], [3.27, 15.94, 10.88], [2.41, 3.99, 11.73], [4.09, 0.0, 11.73], [0.84, 0.0, 13.3], [5.66, 3.99, 13.3], [3.25, 5.98, 14.14], [3.25, 1.99, 14.14], [0.0, 0.0, 14.14], [0.0, 3.99, 14.14], [5.66, 0.0, 14.98], [0.84, 3.99, 14.98], [4.09, 3.99, 16.55], [2.41, 0.0, 16.55], [0.0, 1.99, 17.39], [0.0, 5.98, 17.39], [3.25, 3.99, 17.39], [3.25, 0.0, 17.39], [2.41, 3.99, 18.22], [4.09, 0.0, 18.22], [0.84, 0.0, 19.8], [5.66, 3.99, 19.8], [3.27, 5.92, 20.71], [3.14, 2.11, 20.91], [6.49, 0.24, 20.58], [6.46, 4.05, 20.65], [5.65, 0.46, 21.37], [0.79, 4.11, 21.48], [3.95, 3.95, 23.5], [2.82, 15.49, 23.56], [5.82, 2.21, 25.76], [0.35, 5.76, 24.08], [3.08, 3.47, 24.13], [3.37, 15.4, 24.57], [2.22, 2.98, 24.75], [3.98, 15.32, 25.57], [0.91, 7.94, 7.0], [5.59, 11.93, 7.03], [3.26, 13.94, 7.63], [3.24, 9.95, 7.63], [6.49, 7.96, 7.73], [0.01, 11.94, 7.74], [5.57, 7.98, 8.48], [0.95, 11.96, 8.47], [4.05, 11.95, 10.04], [2.45, 7.95, 10.04], [0.0, 9.97, 10.88], [6.49, 13.95, 10.88], [3.23, 11.96, 10.88], [3.27, 7.97, 10.88], [2.41, 11.97, 11.73], [4.09, 7.98, 11.73], [0.84, 7.98, 13.3], [5.66, 11.97, 13.3], [3.25, 13.96, 14.14], [3.25, 9.97, 14.14], [0.0, 7.98, 14.14], [0.0, 11.97, 14.14], [5.66, 7.98, 14.98], [0.84, 11.97, 14.98], [4.09, 11.97, 16.55], [2.41, 7.98, 16.55], [0.0, 9.97, 17.39], [0.0, 13.96, 17.39], [3.25, 11.97, 17.39], [3.25, 7.98, 17.39], [2.41, 11.97, 18.22], [4.09, 7.98, 18.22], [0.84, 7.98, 19.8], [5.66, 11.97, 19.8], [3.26, 14.06, 20.53], [3.26, 9.91, 20.6], [0.0, 7.91, 20.62], [0.03, 11.98, 20.59], [5.65, 7.85, 21.43], [0.87, 12.01, 21.41], [4.13, 12.26, 22.87], [2.5, 7.9, 23.06], [0.18, 9.78, 23.61], [6.47, 14.3, 23.41], [3.85, 11.52, 23.71], [3.46, 7.75, 23.74], [3.6, 10.71, 24.53], [4.41, 7.6, 24.39], [3.75, 0.17, 40.92], [5.37, 1.87, 40.02], [3.75, 6.68, 39.85], [5.37, 14.67, 39.56], [3.75, 3.38, 41.0], [3.75, 4.46, 38.78], [3.75, 12.88, 39.09], [5.37, 0.5, 37.89], [5.37, 6.74, 38.06], [5.37, 9.66, 37.97], [3.75, 14.64, 37.31], [5.37, 4.51, 36.98], [3.75, 11.11, 36.85], [3.74, 7.41, 36.19], [5.37, 12.98, 36.15], [5.37, 9.26, 35.5], [3.74, 15.5, 34.96], [5.37, 6.06, 34.8], [3.74, 10.68, 34.33], [3.74, 13.17, 34.11], [3.74, 4.42, 34.05], [5.37, 7.99, 33.19], [5.37, 15.18, 33.14], [5.37, 1.72, 32.91], [3.74, 6.34, 32.45], [5.37, 12.86, 32.28], [3.74, 3.14, 31.78], [3.74, 15.42, 31.13], [5.36, 4.97, 31.09], [5.37, 1.31, 30.43], [3.76, 7.74, 30.2], [5.28, 13.82, 29.89], [3.75, 2.76, 29.29], [3.74, 5.44, 29.16], [3.72, 12.11, 29.02], [5.38, 15.72, 28.28], [5.38, 7.6, 28.44], [5.4, 9.42, 26.9], [3.77, 14.07, 27.48], [5.38, 5.45, 27.35], [3.52, 11.0, 26.71], [5.45, 12.57, 26.16], [0.5, 0.17, 40.92], [2.13, 1.87, 40.02], [0.5, 6.68, 39.85], [2.12, 14.67, 39.56], [0.5, 3.38, 41.0], [0.5, 4.46, 38.78], [0.5, 12.88, 39.09], [2.12, 0.5, 37.89], [2.12, 6.74, 38.06], [2.12, 9.66, 37.97], [0.5, 14.64, 37.31], [2.12, 4.51, 36.98], [0.5, 11.11, 36.85], [0.49, 7.41, 36.19], [2.12, 12.98, 36.15], [2.12, 9.26, 35.5], [0.5, 15.5, 34.96], [2.12, 6.06, 34.8], [0.5, 10.68, 34.33], [0.5, 13.17, 34.11], [0.5, 4.42, 34.05], [2.12, 7.99, 33.19], [2.12, 15.18, 33.14], [2.12, 1.72, 32.91], [0.5, 6.34, 32.45], [2.12, 12.86, 32.28], [0.5, 3.14, 31.78], [0.5, 15.39, 31.12], [2.12, 4.97, 31.09], [2.12, 1.3, 30.41], [0.49, 7.74, 30.21], [2.21, 13.85, 29.87], [0.5, 2.76, 29.29], [0.5, 5.44, 29.17], [0.51, 12.14, 29.3], [2.12, 15.74, 28.21], [2.11, 7.6, 28.45], [2.07, 9.09, 26.57], [0.49, 14.0, 27.68], [2.11, 5.44, 27.35], [0.71, 11.04, 27.15], [2.01, 12.84, 26.01]], "relaxed_positions_A": [[0.91, 15.91, 7.0], [5.59, 3.95, 7.03], [3.26, 5.97, 7.63], [3.24, 1.97, 7.63], [6.49, 15.93, 7.73], [0.01, 3.97, 7.74], [5.57, 0.0, 8.48], [0.95, 3.98, 8.47], [4.05, 3.97, 10.04], [2.45, 15.93, 10.04], [0.0, 1.99, 10.88], [6.49, 5.98, 10.88], [3.23, 3.98, 10.88], [3.27, 15.94, 10.88], [2.41, 3.99, 11.73], [4.09, 0.0, 11.73], [0.84, 0.0, 13.3], [5.66, 3.99, 13.3], [3.25, 5.98, 14.14], [3.25, 1.99, 14.14], [0.0, 0.0, 14.14], [0.0, 3.99, 14.14], [5.66, 0.0, 14.98], [0.84, 3.99, 14.98], [4.09, 3.99, 16.55], [2.41, 0.0, 16.55], [0.0, 1.99, 17.39], [0.0, 5.98, 17.39], [3.25, 3.99, 17.39], [3.25, 0.0, 17.39], [2.41, 3.99, 18.22], [4.09, 0.0, 18.22], [0.84, 0.0, 19.8], [5.66, 3.99, 19.8], [3.3, 5.93, 20.74], [3.08, 2.1, 20.93], [6.44, 0.2, 20.55], [6.49, 4.09, 20.63], [5.56, 0.4, 21.3], [0.82, 4.2, 21.46], [3.8, 3.88, 23.56], [2.96, 15.44, 23.48], [5.51, 2.33, 25.89], [0.37, 5.73, 24.09], [2.88, 3.37, 24.09], [3.44, 15.38, 24.55], [1.96, 2.85, 24.61], [3.97, 15.34, 25.6], [0.91, 7.94, 7.0], [5.59, 11.93, 7.03], [3.26, 13.94, 7.63], [3.24, 9.95, 7.63], [6.49, 7.96, 7.73], [0.01, 11.94, 7.74], [5.57, 7.98, 8.48], [0.95, 11.96, 8.47], [4.05, 11.95, 10.04], [2.45, 7.95, 10.04], [0.0, 9.97, 10.88], [6.49, 13.95, 10.88], [3.23, 11.96, 10.88], [3.27, 7.97, 10.88], [2.41, 11.97, 11.73], [4.09, 7.98, 11.73], [0.84, 7.98, 13.3], [5.66, 11.97, 13.3], [3.25, 13.96, 14.14], [3.25, 9.97, 14.14], [0.0, 7.98, 14.14], [0.0, 11.97, 14.14], [5.66, 7.98, 14.98], [0.84, 11.97, 14.98], [4.09, 11.97, 16.55], [2.41, 7.98, 16.55], [0.0, 9.97, 17.39], [0.0, 13.96, 17.39], [3.25, 11.97, 17.39], [3.25, 7.98, 17.39], [2.41, 11.97, 18.22], [4.09, 7.98, 18.22], [0.84, 7.98, 19.8], [5.66, 11.97, 19.8], [3.27, 14.05, 20.49], [3.24, 9.91, 20.59], [-0.02, 7.92, 20.61], [0.02, 12.01, 20.61], [5.63, 7.88, 21.42], [0.87, 12.05, 21.42], [4.23, 12.22, 22.79], [2.47, 7.95, 23.05], [0.11, 9.79, 23.58], [6.51, 14.42, 23.4], [3.88, 11.55, 23.67], [3.44, 7.77, 23.7], [3.56, 10.82, 24.54], [4.41, 7.59, 24.33], [3.76, 0.17, 40.97], [5.38, 1.87, 40.07], [3.76, 6.68, 39.9], [5.38, 14.68, 39.61], [3.76, 3.38, 41.05], [3.76, 4.46, 38.83], [3.76, 12.88, 39.14], [5.38, 0.5, 37.94], [5.38, 6.74, 38.11], [5.38, 9.66, 38.02], [3.76, 14.64, 37.36], [5.38, 4.51, 37.03], [3.76, 11.12, 36.9], [3.75, 7.41, 36.24], [5.38, 12.98, 36.2], [5.38, 9.27, 35.55], [3.76, 15.5, 35.01], [5.38, 6.06, 34.85], [3.75, 10.69, 34.38], [3.75, 13.17, 34.16], [3.76, 4.42, 34.1], [5.38, 7.99, 33.24], [5.38, 15.18, 33.19], [5.38, 1.72, 32.96], [3.75, 6.35, 32.5], [5.38, 12.86, 32.33], [3.76, 3.13, 31.82], [3.76, 15.42, 31.17], [5.38, 4.97, 31.14], [5.38, 1.31, 30.48], [3.76, 7.72, 30.24], [5.28, 13.81, 29.9], [3.75, 2.76, 29.35], [3.74, 5.42, 29.22], [3.7, 12.11, 29.03], [5.38, 15.74, 28.31], [5.4, 7.57, 28.48], [5.37, 9.44, 26.96], [3.76, 14.11, 27.53], [5.38, 5.43, 27.38], [3.53, 11.02, 26.69], [5.49, 12.61, 26.16], [0.51, 0.17, 40.97], [2.14, 1.87, 40.07], [0.51, 6.68, 39.9], [2.13, 14.68, 39.61], [0.51, 3.38, 41.05], [0.51, 4.46, 38.83], [0.51, 12.88, 39.14], [2.13, 0.5, 37.94], [2.13, 6.74, 38.11], [2.13, 9.66, 38.02], [0.51, 14.64, 37.36], [2.13, 4.51, 37.03], [0.51, 11.12, 36.9], [0.51, 7.41, 36.24], [2.13, 12.98, 36.2], [2.13, 9.27, 35.55], [0.51, 15.5, 35.01], [2.13, 6.06, 34.85], [0.51, 10.69, 34.38], [0.51, 13.17, 34.16], [0.51, 4.42, 34.1], [2.13, 7.99, 33.24], [2.13, 15.18, 33.19], [2.13, 1.72, 32.96], [0.51, 6.35, 32.5], [2.13, 12.86, 32.33], [0.51, 3.13, 31.83], [0.5, 15.39, 31.16], [2.13, 4.97, 31.15], [2.13, 1.3, 30.47], [0.52, 7.72, 30.25], [2.2, 13.85, 29.89], [0.51, 2.77, 29.35], [0.54, 5.43, 29.22], [0.52, 12.15, 29.29], [2.12, 15.77, 28.26], [2.14, 7.55, 28.44], [2.03, 9.09, 26.54], [0.5, 14.04, 27.71], [2.14, 5.4, 27.35], [0.75, 11.05, 27.15], [2.01, 12.91, 26.07]], "largest_force_eV_per_A": 0.074}, "notes_on_the_results": {"warnings": ["The joined cell has rearranged, moving an atom of Cs in CsN₃ by 2.3 Å and an atom of S in Nb₃S₄ by 1.6 Å, and another search could end elsewhere.", "Alone, the slab of Nb₃S₄ has rearranged, moving an atom of S by 1.9 Å. Its bare levels are that slab's, and the work is measured against it."]}, "run_times": ["structure search with the learned potential PET-MAD and D3 (180 atoms): 409 s on 16 vCPUs (Intel Xeon).", "r²SCAN+rVV10 potentials and edges of a bulk crystal in our DFT code (8 atoms): 6 s on 16 vCPUs (AMD EPYC).", "HSE06 band edges of a bulk crystal in our DFT code (8 atoms): 7 s on 16 vCPUs (AMD EPYC).", "r²SCAN+rVV10 relaxation of a slab in our DFT code, 3 runs (84 to 180 atoms): 95 to 578 s each on 16 vCPUs (AMD EPYC).", "r²SCAN+rVV10 single point of a slab in our DFT code, 3 runs (84 to 180 atoms): 66 to 278 s each on 16 vCPUs (AMD EPYC)."]}